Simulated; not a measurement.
{"series": "Thermal ALD from Ir(CH2CHCH2)3 and N2H4", "what_changes": "the film or its face", "about": "These values are gathered from the members' own records, and the series may have further members that aren't given here. A pair of members is compared in the methods that have both. The methods disagree on it if two put it in opposite orders, each by more than any stated margin, and it's otherwise too close to tell if one is within that margin. Signs are counted likewise. A percentage is null where the mean size is within the margin. Agreement between methods doesn't show that they're right.", "quantities": [{"quantity": "the lowest temperature at which the film grows, limited or not, in K", "methods_and_checks": ["Our own mean-field simulations of thermal ALD on one face of the film, every 25 °C from 50 to 650 °C, with rate constants from plane-wave DFT: rev-vdW-DF2's structures and vibrations, and each functional's single points. The model has only the film's own surface and buries free carbon only where a quantity says so, so it can miss the decomposition that ends a real window. It assumes that by-products never return, so that an uphill cycle can run, that a dose of Si or B limits itself, and that just one layer of a compound film can react in a cycle, and mixes freely. It also assumes that H and a co-reactant's own species don't crowd the precursor's, though in DFT's layers they do. Many windows rest on that, so a note gives rev-vdW-DF2's value with shared crowding where it differs. Each cycle has its own list of steps, whose choice can change a carbon-bearing precursor's growth hundreds of times, and decide whether there is any. A full layer can jam, since a step's products need their whole size in it, which can give a false lack of growth. Growth can be very sensitive to those sizes: making one residue 7% smaller cut one cycle's a hundredfold, and giving fragments that differ only in H their own sizes, in place of one, moved some onsets by over 200 K, in several functionals alike. Growth counts as the film's where it's near its composition, the precursor doesn't go on depositing with its residues, and no one foreign solid stays favoured, with over one atom a nm² of its foreign elements on the face, through all the doses (in unlimited growth, the precursor's) of the last cycle, or of most of the last ones where they swing. One usually is after some dose, so a real film may be impure. Growth doesn't count as self-limited where a longer dose of the precursor, or of a co-reactant with Al or Zn, was found to raise the deposit steeply, to several layers. All four functionals put every checked deposition from a halide, a carbonyl or RuO4 too far uphill, by about half of its enthalpy's mean size, so a lack of growth, or etching, may be false even where they agree. This model missed our pass mark against published processes (70% of each outcome right, and temperatures within 50 K, better than guessing their median and 75% in order). So did an earlier version, whose cases guided its changes. It ran at its own doses, on flat faces, and is fitted to no case, but wasn't built blind to any. Growth counted, self-limited or not, at any temperature that the paper tried, unless one foreign solid stayed favoured. The figures are rev-vdW-DF2's. Its new cases are too few for a pass. Of 6 processes that grew the metal, it grew it in 3, but all of those are just old cases with one more dose. In 6 that grew an oxide or a nitride, it grew no metal, but nothing else either. For 7 precursors, its temperatures of decomposition were a mean 219 K from the published ones (42% of the absolute temperature; +162 K with its sign), or 120 K (23%; +40 K) if their carbon can become graphite, against 85 K for guessing their median. Many of the published ones are only upper bounds, and one is disputed. On the old cases, which are no test of the changes, it grew the metal in 19 of the 24 that did (RPBE in 4, and rev-vdW-DF2 in 2 if every adsorbate crowds every other), and wrongly in 3 of the 11 that didn't. It was off by 78 K (16%; +58 K) in 18 lowest reported temperatures of growth, against 47 K for guessing, and by 267 K (50%; +255 K) in 8 of decomposition, or 126 K (24%; +37 K) with graphite, against 86 K. Temperatures outside 50 to 650 °C count as those ends, and without graphite 9 of the 15 precursors didn't decompose below 650 °C. Most of the processes that grew the metal burn the ligands of Ru, Rh or Ir, and none confirms the model's growth from a chloride, or of a silicide or an aluminide. The model also missed our pass mark on published processes for Co, Cu, Ni, Pt, W and four nitrides, with no silicide or aluminide among them. They were listed beforehand, but the model was then changed after runs on closely related cycles, and a few weren't calculated. In rev-vdW-DF2 it grew the metal in 13 of 15 that did (7 if every adsorbate crowds every other, and 4 in RPBE), though two of those were only a Cu precursor's own decomposition. The count stayed at 13 until more of nitrogen's steps were added, which made it 14, but that came after these results had been seen, so the gain is no test. It grew the metal in just 2 of 12 more that had been set aside as poorer tests. It grew a conducting nitride in 2 of 10 that did, and only from 450 °C. Of 28 that gave an oxide, another nitride or nothing, it wrongly grew the conductor in 11 (4 with that crowding), and nothing in 14. With O₂ or O₃ as the only co-reactant, all 12 processes of Co, Cu, Ni and W really gave oxides, but it gave the metal in 7. It was off by a mean 122 K (23% of the absolute temperature; +89 K with its sign) in 11 lowest reported temperatures of growth, most of all on the nitrides, against 79 K for guessing their median. In 11 temperatures of decomposition, many only bounds and none on Cu or Ni, it was off by 264 K (51%; +264 K), or 135 K (26%; +84 K) with graphite, against 66 K. Those figures count as 650 °C the 2 that didn't grow below that, and the 7 that didn't decompose (1 with graphite)."], "members": [{"member": "Ir(100)", "note": "With shared crowding, 673 K. The cycles already deposit from 573 K in optB88-vdW (solid C), and only the favouring of that solid keeps this from counting. How much of it would form wasn't calculated. At 375 °C rev-vdW-DF2 favours solid C after Ir(CH2CHCH2)3, by 1.09 eV an atom. The model keeps such atoms on top, for another dose to remove, so a real film may be less pure, or that solid. The precursor's carbon has no sink in the model's main runs, so any that stays shuts the face, and limits the growth by assumption. A lack of deposition by the precursor alone, or a window's upper end, is therefore no sign that it's stable. In the other limit, if its carbon can also become graphite with no barrier, which may be too easy, the precursor alone first goes on depositing at 150 °C in rev-vdW-DF2. Near or below the simulated amounts of C*, DFT's layers rebuild the face or react, so their saturation is unsure, and a real face may go on reacting.", "rev-vdW-DF2": 598.0, "r²SCAN+rVV10": 648.0, "optB88-vdW": 598.0, "RPBE": 773.0}, {"member": "Ir(111)", "note": "None up to 923 K in r²SCAN+rVV10 and RPBE. With shared crowding, 648 K. The cycles already deposit from 498 K in rev-vdW-DF2 (solid C), 473 K in r²SCAN+rVV10 (solid C) and 523 K in optB88-vdW (solid C), and only the favouring of that solid keeps this from counting. How much of it would form wasn't calculated. At 375 °C rev-vdW-DF2 favours solid C after Ir(CH2CHCH2)3, by 1.14 eV an atom. The model keeps such atoms on top, for another dose to remove, so a real film may be less pure, or that solid. As the precursor lands, a ligand already lets go of much of its hold on the metal, so its binding includes that, and its first barriers aren't those of the whole molecule. Whether a search finds such a form is partly chance, and can make similar precursors' binding differ by over 2 eV. The precursor's carbon has no sink in the model's main runs, so any that stays shuts the face, and limits the growth by assumption. A lack of deposition by the precursor alone, or a window's upper end, is therefore no sign that it's stable. In the other limit, if its carbon can also become graphite with no barrier, which may be too easy, the precursor alone first goes on depositing at 200 °C in rev-vdW-DF2. Near or below the simulated amounts of NH*, DFT's layers rebuild the face or react, so their saturation is unsure, and a real face may go on reacting.", "rev-vdW-DF2": 598.0, "optB88-vdW": 598.0}, {"member": "Ir(211)", "note": "None up to 923 K in rev-vdW-DF2, r²SCAN+rVV10 and optB88-vdW. The cycles already deposit from 323 K in rev-vdW-DF2 (solid C), 323 K in r²SCAN+rVV10 (solid C), 323 K in optB88-vdW (solid C) and 348 K in RPBE (solid C), and only the favouring of that solid keeps this from counting. How much of it would form wasn't calculated. In the model all sites are alike, and each fragment and top has the best place that was found, so on this face every site can act as the step's edge, and the terraces have no paths of their own. As the precursor lands, a ligand already lets go of much of its hold on the metal, so its binding includes that, and its first barriers aren't those of the whole molecule. Whether a search finds such a form is partly chance, and can make similar precursors' binding differ by over 2 eV. The precursor's carbon has no sink in the model's main runs, so any that stays shuts the face, and limits the growth by assumption. A lack of deposition by the precursor alone, or a window's upper end, is therefore no sign that it's stable. In the other limit, if its carbon can also become graphite with no barrier, which may be too easy, the precursor alone first goes on depositing at 50 °C in rev-vdW-DF2. Only thresholds tell the two apart, so it may still rise in step with the dose. ", "RPBE": 548.0}], "agreement": {"margin": 25.0, "all methods but RPBE": {"on_each_member's_sign": {"agree": 2, "disagree": 0}, "on_each_pair's_order": {"agree": 0, "disagree": 0, "too_close_to_tell": 1}}, "all methods": {"on_each_member's_sign": {"agree": 2, "disagree": 0}, "on_each_pair's_order": {"agree": 0, "disagree": 0, "too_close_to_tell": 1}}, "optB88-vdW against rev-vdW-DF2": {"on_each_member's_sign": {"agree": 2, "disagree": 0}, "on_each_pair's_order": {"agree": 0, "disagree": 0, "too_close_to_tell": 1}, "mean_difference": 0.0, "mean_absolute_difference_as_percent_of_the_mean_size": 0.0, "mean_absolute_difference_in_changes_between_members_as_percent_of_their_mean_size": null}}}, {"quantity": "the lowest temperature at which the precursor by itself goes on depositing its metal, or a carbide, nitride, oxide or phosphide of it, in K", "methods_and_checks": ["Our own mean-field simulations of thermal ALD on one face of the film, every 25 °C from 50 to 650 °C, with rate constants from plane-wave DFT: rev-vdW-DF2's structures and vibrations, and each functional's single points. The model has only the film's own surface and buries free carbon only where a quantity says so, so it can miss the decomposition that ends a real window. It assumes that by-products never return, so that an uphill cycle can run, that a dose of Si or B limits itself, and that just one layer of a compound film can react in a cycle, and mixes freely. It also assumes that H and a co-reactant's own species don't crowd the precursor's, though in DFT's layers they do. Many windows rest on that, so a note gives rev-vdW-DF2's value with shared crowding where it differs. Each cycle has its own list of steps, whose choice can change a carbon-bearing precursor's growth hundreds of times, and decide whether there is any. A full layer can jam, since a step's products need their whole size in it, which can give a false lack of growth. Growth can be very sensitive to those sizes: making one residue 7% smaller cut one cycle's a hundredfold, and giving fragments that differ only in H their own sizes, in place of one, moved some onsets by over 200 K, in several functionals alike. Growth counts as the film's where it's near its composition, the precursor doesn't go on depositing with its residues, and no one foreign solid stays favoured, with over one atom a nm² of its foreign elements on the face, through all the doses (in unlimited growth, the precursor's) of the last cycle, or of most of the last ones where they swing. One usually is after some dose, so a real film may be impure. Growth doesn't count as self-limited where a longer dose of the precursor, or of a co-reactant with Al or Zn, was found to raise the deposit steeply, to several layers. All four functionals put every checked deposition from a halide, a carbonyl or RuO4 too far uphill, by about half of its enthalpy's mean size, so a lack of growth, or etching, may be false even where they agree. This model missed our pass mark against published processes (70% of each outcome right, and temperatures within 50 K, better than guessing their median and 75% in order). So did an earlier version, whose cases guided its changes. It ran at its own doses, on flat faces, and is fitted to no case, but wasn't built blind to any. Growth counted, self-limited or not, at any temperature that the paper tried, unless one foreign solid stayed favoured. The figures are rev-vdW-DF2's. Its new cases are too few for a pass. Of 6 processes that grew the metal, it grew it in 3, but all of those are just old cases with one more dose. In 6 that grew an oxide or a nitride, it grew no metal, but nothing else either. For 7 precursors, its temperatures of decomposition were a mean 219 K from the published ones (42% of the absolute temperature; +162 K with its sign), or 120 K (23%; +40 K) if their carbon can become graphite, against 85 K for guessing their median. Many of the published ones are only upper bounds, and one is disputed. On the old cases, which are no test of the changes, it grew the metal in 19 of the 24 that did (RPBE in 4, and rev-vdW-DF2 in 2 if every adsorbate crowds every other), and wrongly in 3 of the 11 that didn't. It was off by 78 K (16%; +58 K) in 18 lowest reported temperatures of growth, against 47 K for guessing, and by 267 K (50%; +255 K) in 8 of decomposition, or 126 K (24%; +37 K) with graphite, against 86 K. Temperatures outside 50 to 650 °C count as those ends, and without graphite 9 of the 15 precursors didn't decompose below 650 °C. Most of the processes that grew the metal burn the ligands of Ru, Rh or Ir, and none confirms the model's growth from a chloride, or of a silicide or an aluminide. The model also missed our pass mark on published processes for Co, Cu, Ni, Pt, W and four nitrides, with no silicide or aluminide among them. They were listed beforehand, but the model was then changed after runs on closely related cycles, and a few weren't calculated. In rev-vdW-DF2 it grew the metal in 13 of 15 that did (7 if every adsorbate crowds every other, and 4 in RPBE), though two of those were only a Cu precursor's own decomposition. The count stayed at 13 until more of nitrogen's steps were added, which made it 14, but that came after these results had been seen, so the gain is no test. It grew the metal in just 2 of 12 more that had been set aside as poorer tests. It grew a conducting nitride in 2 of 10 that did, and only from 450 °C. Of 28 that gave an oxide, another nitride or nothing, it wrongly grew the conductor in 11 (4 with that crowding), and nothing in 14. With O₂ or O₃ as the only co-reactant, all 12 processes of Co, Cu, Ni and W really gave oxides, but it gave the metal in 7. It was off by a mean 122 K (23% of the absolute temperature; +89 K with its sign) in 11 lowest reported temperatures of growth, most of all on the nitrides, against 79 K for guessing their median. In 11 temperatures of decomposition, many only bounds and none on Cu or Ni, it was off by 264 K (51%; +264 K), or 135 K (26%; +84 K) with graphite, against 66 K. Those figures count as 650 °C the 2 that didn't grow below that, and the 7 that didn't decompose (1 with graphite)."], "members": [{"member": "Ir(100)", "note": "No temperature can be given in rev-vdW-DF2, r²SCAN+rVV10, optB88-vdW and RPBE. The precursor's carbon has no sink in the model's main runs, so any that stays shuts the face, and limits the growth by assumption. A lack of deposition by the precursor alone, or a window's upper end, is therefore no sign that it's stable. In the other limit, if its carbon can also become graphite with no barrier, which may be too easy, the precursor alone first goes on depositing at 150 °C in rev-vdW-DF2. Near or below the simulated amounts of C*, DFT's layers rebuild the face or react, so their saturation is unsure, and a real face may go on reacting."}, {"member": "Ir(111)", "note": "No temperature can be given in RPBE. With shared crowding, 623 K. As the precursor lands, a ligand already lets go of much of its hold on the metal, so its binding includes that, and its first barriers aren't those of the whole molecule. Whether a search finds such a form is partly chance, and can make similar precursors' binding differ by over 2 eV. The precursor's carbon has no sink in the model's main runs, so any that stays shuts the face, and limits the growth by assumption. A lack of deposition by the precursor alone, or a window's upper end, is therefore no sign that it's stable. In the other limit, if its carbon can also become graphite with no barrier, which may be too easy, the precursor alone first goes on depositing at 200 °C in rev-vdW-DF2.", "rev-vdW-DF2": 673.0, "r²SCAN+rVV10": 573.0, "optB88-vdW": 648.0}, {"member": "Ir(211)", "note": "Perhaps lower in rev-vdW-DF2, r²SCAN+rVV10 and optB88-vdW. In the model all sites are alike, and each fragment and top has the best place that was found, so on this face every site can act as the step's edge, and the terraces have no paths of their own. As the precursor lands, a ligand already lets go of much of its hold on the metal, so its binding includes that, and its first barriers aren't those of the whole molecule. Whether a search finds such a form is partly chance, and can make similar precursors' binding differ by over 2 eV. The precursor's carbon has no sink in the model's main runs, so any that stays shuts the face, and limits the growth by assumption. A lack of deposition by the precursor alone, or a window's upper end, is therefore no sign that it's stable. In the other limit, if its carbon can also become graphite with no barrier, which may be too easy, the precursor alone first goes on depositing at 50 °C in rev-vdW-DF2.", "rev-vdW-DF2": 323.0, "r²SCAN+rVV10": 323.0, "optB88-vdW": 323.0, "RPBE": 523.0}], "agreement": {"margin": 25.0, "all methods but RPBE": {"on_each_member's_sign": {"agree": 2, "disagree": 0}, "on_each_pair's_order": {"agree": 1, "disagree": 0}}, "all methods": {"on_each_member's_sign": {"agree": 2, "disagree": 0}, "on_each_pair's_order": {"agree": 1, "disagree": 0}}, "r²SCAN+rVV10 against rev-vdW-DF2": {"on_each_member's_sign": {"agree": 2, "disagree": 0}, "on_each_pair's_order": {"agree": 1, "disagree": 0}, "mean_difference": -50.0, "mean_absolute_difference_as_percent_of_the_mean_size": 10.0, "mean_absolute_difference_in_changes_between_members_as_percent_of_their_mean_size": 28.6}, "optB88-vdW against rev-vdW-DF2": {"on_each_member's_sign": {"agree": 2, "disagree": 0}, "on_each_pair's_order": {"agree": 1, "disagree": 0}, "mean_difference": -12.5, "mean_absolute_difference_as_percent_of_the_mean_size": 2.5, "mean_absolute_difference_in_changes_between_members_as_percent_of_their_mean_size": 7.1}}}, {"quantity": "the lowest temperature at which one dose of the precursor by itself leaves a C atom a nm² in broken ligands, in K", "methods_and_checks": ["Our own mean-field simulations of thermal ALD on one face of the film, every 25 °C from 50 to 650 °C, with rate constants from plane-wave DFT: rev-vdW-DF2's structures and vibrations, and each functional's single points. The model has only the film's own surface and buries free carbon only where a quantity says so, so it can miss the decomposition that ends a real window. It assumes that by-products never return, so that an uphill cycle can run, that a dose of Si or B limits itself, and that just one layer of a compound film can react in a cycle, and mixes freely. It also assumes that H and a co-reactant's own species don't crowd the precursor's, though in DFT's layers they do. Many windows rest on that, so a note gives rev-vdW-DF2's value with shared crowding where it differs. Each cycle has its own list of steps, whose choice can change a carbon-bearing precursor's growth hundreds of times, and decide whether there is any. A full layer can jam, since a step's products need their whole size in it, which can give a false lack of growth. Growth can be very sensitive to those sizes: making one residue 7% smaller cut one cycle's a hundredfold, and giving fragments that differ only in H their own sizes, in place of one, moved some onsets by over 200 K, in several functionals alike. Growth counts as the film's where it's near its composition, the precursor doesn't go on depositing with its residues, and no one foreign solid stays favoured, with over one atom a nm² of its foreign elements on the face, through all the doses (in unlimited growth, the precursor's) of the last cycle, or of most of the last ones where they swing. One usually is after some dose, so a real film may be impure. Growth doesn't count as self-limited where a longer dose of the precursor, or of a co-reactant with Al or Zn, was found to raise the deposit steeply, to several layers. All four functionals put every checked deposition from a halide, a carbonyl or RuO4 too far uphill, by about half of its enthalpy's mean size, so a lack of growth, or etching, may be false even where they agree. This model missed our pass mark against published processes (70% of each outcome right, and temperatures within 50 K, better than guessing their median and 75% in order). So did an earlier version, whose cases guided its changes. It ran at its own doses, on flat faces, and is fitted to no case, but wasn't built blind to any. Growth counted, self-limited or not, at any temperature that the paper tried, unless one foreign solid stayed favoured. The figures are rev-vdW-DF2's. Its new cases are too few for a pass. Of 6 processes that grew the metal, it grew it in 3, but all of those are just old cases with one more dose. In 6 that grew an oxide or a nitride, it grew no metal, but nothing else either. For 7 precursors, its temperatures of decomposition were a mean 219 K from the published ones (42% of the absolute temperature; +162 K with its sign), or 120 K (23%; +40 K) if their carbon can become graphite, against 85 K for guessing their median. Many of the published ones are only upper bounds, and one is disputed. On the old cases, which are no test of the changes, it grew the metal in 19 of the 24 that did (RPBE in 4, and rev-vdW-DF2 in 2 if every adsorbate crowds every other), and wrongly in 3 of the 11 that didn't. It was off by 78 K (16%; +58 K) in 18 lowest reported temperatures of growth, against 47 K for guessing, and by 267 K (50%; +255 K) in 8 of decomposition, or 126 K (24%; +37 K) with graphite, against 86 K. Temperatures outside 50 to 650 °C count as those ends, and without graphite 9 of the 15 precursors didn't decompose below 650 °C. Most of the processes that grew the metal burn the ligands of Ru, Rh or Ir, and none confirms the model's growth from a chloride, or of a silicide or an aluminide. The model also missed our pass mark on published processes for Co, Cu, Ni, Pt, W and four nitrides, with no silicide or aluminide among them. They were listed beforehand, but the model was then changed after runs on closely related cycles, and a few weren't calculated. In rev-vdW-DF2 it grew the metal in 13 of 15 that did (7 if every adsorbate crowds every other, and 4 in RPBE), though two of those were only a Cu precursor's own decomposition. The count stayed at 13 until more of nitrogen's steps were added, which made it 14, but that came after these results had been seen, so the gain is no test. It grew the metal in just 2 of 12 more that had been set aside as poorer tests. It grew a conducting nitride in 2 of 10 that did, and only from 450 °C. Of 28 that gave an oxide, another nitride or nothing, it wrongly grew the conductor in 11 (4 with that crowding), and nothing in 14. With O₂ or O₃ as the only co-reactant, all 12 processes of Co, Cu, Ni and W really gave oxides, but it gave the metal in 7. It was off by a mean 122 K (23% of the absolute temperature; +89 K with its sign) in 11 lowest reported temperatures of growth, most of all on the nitrides, against 79 K for guessing their median. In 11 temperatures of decomposition, many only bounds and none on Cu or Ni, it was off by 264 K (51%; +264 K), or 135 K (26%; +84 K) with graphite, against 66 K. Those figures count as 650 °C the 2 that didn't grow below that, and the 7 that didn't decompose (1 with graphite)."], "members": [{"member": "Ir(100)", "note": "Perhaps lower in rev-vdW-DF2, r²SCAN+rVV10 and optB88-vdW. The precursor's carbon has no sink in the model's main runs, so any that stays shuts the face, and limits the growth by assumption. A lack of deposition by the precursor alone, or a window's upper end, is therefore no sign that it's stable. In the other limit, if its carbon can also become graphite with no barrier, which may be too easy, the precursor alone first goes on depositing at 150 °C in rev-vdW-DF2. Near or below the simulated amounts of C*, DFT's layers rebuild the face or react, so their saturation is unsure, and a real face may go on reacting.", "rev-vdW-DF2": 323.0, "r²SCAN+rVV10": 323.0, "optB88-vdW": 323.0, "RPBE": 698.0}, {"member": "Ir(111)", "note": "None up to 923 K in RPBE. Perhaps lower in rev-vdW-DF2, r²SCAN+rVV10 and optB88-vdW. As the precursor lands, a ligand already lets go of much of its hold on the metal, so its binding includes that, and its first barriers aren't those of the whole molecule. Whether a search finds such a form is partly chance, and can make similar precursors' binding differ by over 2 eV. The precursor's carbon has no sink in the model's main runs, so any that stays shuts the face, and limits the growth by assumption. A lack of deposition by the precursor alone, or a window's upper end, is therefore no sign that it's stable. In the other limit, if its carbon can also become graphite with no barrier, which may be too easy, the precursor alone first goes on depositing at 200 °C in rev-vdW-DF2.", "rev-vdW-DF2": 323.0, "r²SCAN+rVV10": 323.0, "optB88-vdW": 323.0}, {"member": "Ir(211)", "note": "Perhaps lower in rev-vdW-DF2, r²SCAN+rVV10, optB88-vdW and RPBE. In the model all sites are alike, and each fragment and top has the best place that was found, so on this face every site can act as the step's edge, and the terraces have no paths of their own. As the precursor lands, a ligand already lets go of much of its hold on the metal, so its binding includes that, and its first barriers aren't those of the whole molecule. Whether a search finds such a form is partly chance, and can make similar precursors' binding differ by over 2 eV. The precursor's carbon has no sink in the model's main runs, so any that stays shuts the face, and limits the growth by assumption. A lack of deposition by the precursor alone, or a window's upper end, is therefore no sign that it's stable. In the other limit, if its carbon can also become graphite with no barrier, which may be too easy, the precursor alone first goes on depositing at 50 °C in rev-vdW-DF2.", "rev-vdW-DF2": 323.0, "r²SCAN+rVV10": 323.0, "optB88-vdW": 323.0, "RPBE": 323.0}], "agreement": {"margin": 25.0, "all methods but RPBE": {"on_each_member's_sign": {"agree": 3, "disagree": 0}, "on_each_pair's_order": {"agree": 0, "disagree": 0, "too_close_to_tell": 3}}, "all methods": {"on_each_member's_sign": {"agree": 3, "disagree": 0}, "on_each_pair's_order": {"agree": 0, "disagree": 0, "too_close_to_tell": 3}}, "r²SCAN+rVV10 against rev-vdW-DF2": {"on_each_member's_sign": {"agree": 3, "disagree": 0}, "on_each_pair's_order": {"agree": 0, "disagree": 0, "too_close_to_tell": 3}, "mean_difference": 0.0, "mean_absolute_difference_as_percent_of_the_mean_size": 0.0, "mean_absolute_difference_in_changes_between_members_as_percent_of_their_mean_size": null}, "optB88-vdW against rev-vdW-DF2": {"on_each_member's_sign": {"agree": 3, "disagree": 0}, "on_each_pair's_order": {"agree": 0, "disagree": 0, "too_close_to_tell": 3}, "mean_difference": 0.0, "mean_absolute_difference_as_percent_of_the_mean_size": 0.0, "mean_absolute_difference_in_changes_between_members_as_percent_of_their_mean_size": null}, "RPBE against rev-vdW-DF2": {"on_each_member's_sign": {"agree": 2, "disagree": 0}, "on_each_pair's_order": {"agree": 0, "disagree": 0, "too_close_to_tell": 1}, "mean_difference": 188.0, "mean_absolute_difference_as_percent_of_the_mean_size": 58.0, "mean_absolute_difference_in_changes_between_members_as_percent_of_their_mean_size": null}}}, {"quantity": "the lowest temperature at which the precursor by itself goes on depositing if its carbon can also become graphite with no barrier, in K", "methods_and_checks": ["Our own mean-field simulations of thermal ALD on one face of the film, every 25 °C from 50 to 650 °C, with rate constants from plane-wave DFT: rev-vdW-DF2's structures and vibrations, and each functional's single points. The model has only the film's own surface and buries free carbon only where a quantity says so, so it can miss the decomposition that ends a real window. It assumes that by-products never return, so that an uphill cycle can run, that a dose of Si or B limits itself, and that just one layer of a compound film can react in a cycle, and mixes freely. It also assumes that H and a co-reactant's own species don't crowd the precursor's, though in DFT's layers they do. Many windows rest on that, so a note gives rev-vdW-DF2's value with shared crowding where it differs. Each cycle has its own list of steps, whose choice can change a carbon-bearing precursor's growth hundreds of times, and decide whether there is any. A full layer can jam, since a step's products need their whole size in it, which can give a false lack of growth. Growth can be very sensitive to those sizes: making one residue 7% smaller cut one cycle's a hundredfold, and giving fragments that differ only in H their own sizes, in place of one, moved some onsets by over 200 K, in several functionals alike. Growth counts as the film's where it's near its composition, the precursor doesn't go on depositing with its residues, and no one foreign solid stays favoured, with over one atom a nm² of its foreign elements on the face, through all the doses (in unlimited growth, the precursor's) of the last cycle, or of most of the last ones where they swing. One usually is after some dose, so a real film may be impure. Growth doesn't count as self-limited where a longer dose of the precursor, or of a co-reactant with Al or Zn, was found to raise the deposit steeply, to several layers. All four functionals put every checked deposition from a halide, a carbonyl or RuO4 too far uphill, by about half of its enthalpy's mean size, so a lack of growth, or etching, may be false even where they agree. This model missed our pass mark against published processes (70% of each outcome right, and temperatures within 50 K, better than guessing their median and 75% in order). So did an earlier version, whose cases guided its changes. It ran at its own doses, on flat faces, and is fitted to no case, but wasn't built blind to any. Growth counted, self-limited or not, at any temperature that the paper tried, unless one foreign solid stayed favoured. The figures are rev-vdW-DF2's. Its new cases are too few for a pass. Of 6 processes that grew the metal, it grew it in 3, but all of those are just old cases with one more dose. In 6 that grew an oxide or a nitride, it grew no metal, but nothing else either. For 7 precursors, its temperatures of decomposition were a mean 219 K from the published ones (42% of the absolute temperature; +162 K with its sign), or 120 K (23%; +40 K) if their carbon can become graphite, against 85 K for guessing their median. Many of the published ones are only upper bounds, and one is disputed. On the old cases, which are no test of the changes, it grew the metal in 19 of the 24 that did (RPBE in 4, and rev-vdW-DF2 in 2 if every adsorbate crowds every other), and wrongly in 3 of the 11 that didn't. It was off by 78 K (16%; +58 K) in 18 lowest reported temperatures of growth, against 47 K for guessing, and by 267 K (50%; +255 K) in 8 of decomposition, or 126 K (24%; +37 K) with graphite, against 86 K. Temperatures outside 50 to 650 °C count as those ends, and without graphite 9 of the 15 precursors didn't decompose below 650 °C. Most of the processes that grew the metal burn the ligands of Ru, Rh or Ir, and none confirms the model's growth from a chloride, or of a silicide or an aluminide. The model also missed our pass mark on published processes for Co, Cu, Ni, Pt, W and four nitrides, with no silicide or aluminide among them. They were listed beforehand, but the model was then changed after runs on closely related cycles, and a few weren't calculated. In rev-vdW-DF2 it grew the metal in 13 of 15 that did (7 if every adsorbate crowds every other, and 4 in RPBE), though two of those were only a Cu precursor's own decomposition. The count stayed at 13 until more of nitrogen's steps were added, which made it 14, but that came after these results had been seen, so the gain is no test. It grew the metal in just 2 of 12 more that had been set aside as poorer tests. It grew a conducting nitride in 2 of 10 that did, and only from 450 °C. Of 28 that gave an oxide, another nitride or nothing, it wrongly grew the conductor in 11 (4 with that crowding), and nothing in 14. With O₂ or O₃ as the only co-reactant, all 12 processes of Co, Cu, Ni and W really gave oxides, but it gave the metal in 7. It was off by a mean 122 K (23% of the absolute temperature; +89 K with its sign) in 11 lowest reported temperatures of growth, most of all on the nitrides, against 79 K for guessing their median. In 11 temperatures of decomposition, many only bounds and none on Cu or Ni, it was off by 264 K (51%; +264 K), or 135 K (26%; +84 K) with graphite, against 66 K. Those figures count as 650 °C the 2 that didn't grow below that, and the 7 that didn't decompose (1 with graphite)."], "members": [{"member": "Ir(100)", "note": "No temperature can be given in RPBE. With shared crowding, 473 K. The precursor's carbon has no sink in the model's main runs, so any that stays shuts the face, and limits the growth by assumption. A lack of deposition by the precursor alone, or a window's upper end, is therefore no sign that it's stable. In the other limit, if its carbon can also become graphite with no barrier, which may be too easy, the precursor alone first goes on depositing at 150 °C in rev-vdW-DF2. Near or below the simulated amounts of C*, DFT's layers rebuild the face or react, so their saturation is unsure, and a real face may go on reacting.", "rev-vdW-DF2": 423.0, "r²SCAN+rVV10": 448.0, "optB88-vdW": 423.0}, {"member": "Ir(111)", "note": "No temperature can be given in RPBE. As the precursor lands, a ligand already lets go of much of its hold on the metal, so its binding includes that, and its first barriers aren't those of the whole molecule. Whether a search finds such a form is partly chance, and can make similar precursors' binding differ by over 2 eV. The precursor's carbon has no sink in the model's main runs, so any that stays shuts the face, and limits the growth by assumption. A lack of deposition by the precursor alone, or a window's upper end, is therefore no sign that it's stable. In the other limit, if its carbon can also become graphite with no barrier, which may be too easy, the precursor alone first goes on depositing at 200 °C in rev-vdW-DF2.", "rev-vdW-DF2": 473.0, "r²SCAN+rVV10": 523.0, "optB88-vdW": 473.0}, {"member": "Ir(211)", "note": "Perhaps lower in rev-vdW-DF2, r²SCAN+rVV10 and optB88-vdW. In the model all sites are alike, and each fragment and top has the best place that was found, so on this face every site can act as the step's edge, and the terraces have no paths of their own. As the precursor lands, a ligand already lets go of much of its hold on the metal, so its binding includes that, and its first barriers aren't those of the whole molecule. Whether a search finds such a form is partly chance, and can make similar precursors' binding differ by over 2 eV. The precursor's carbon has no sink in the model's main runs, so any that stays shuts the face, and limits the growth by assumption. A lack of deposition by the precursor alone, or a window's upper end, is therefore no sign that it's stable. In the other limit, if its carbon can also become graphite with no barrier, which may be too easy, the precursor alone first goes on depositing at 50 °C in rev-vdW-DF2.", "rev-vdW-DF2": 323.0, "r²SCAN+rVV10": 323.0, "optB88-vdW": 323.0, "RPBE": 523.0}], "agreement": {"margin": 25.0, "all methods but RPBE": {"on_each_member's_sign": {"agree": 3, "disagree": 0}, "on_each_pair's_order": {"agree": 3, "disagree": 0}}, "all methods": {"on_each_member's_sign": {"agree": 3, "disagree": 0}, "on_each_pair's_order": {"agree": 3, "disagree": 0}}, "r²SCAN+rVV10 against rev-vdW-DF2": {"on_each_member's_sign": {"agree": 3, "disagree": 0}, "on_each_pair's_order": {"agree": 3, "disagree": 0}, "mean_difference": 25.0, "mean_absolute_difference_as_percent_of_the_mean_size": 6.2, "mean_absolute_difference_in_changes_between_members_as_percent_of_their_mean_size": 33.3}, "optB88-vdW against rev-vdW-DF2": {"on_each_member's_sign": {"agree": 3, "disagree": 0}, "on_each_pair's_order": {"agree": 3, "disagree": 0}, "mean_difference": 0.0, "mean_absolute_difference_as_percent_of_the_mean_size": 0.0, "mean_absolute_difference_in_changes_between_members_as_percent_of_their_mean_size": 0.0}}}, {"quantity": "the width of the film's window of self-limited growth up to 400 °C, in K (25 for each temperature in it)", "methods_and_checks": ["Our own mean-field simulations of thermal ALD on one face of the film, every 25 °C from 50 to 650 °C, with rate constants from plane-wave DFT: rev-vdW-DF2's structures and vibrations, and each functional's single points. The model has only the film's own surface and buries free carbon only where a quantity says so, so it can miss the decomposition that ends a real window. It assumes that by-products never return, so that an uphill cycle can run, that a dose of Si or B limits itself, and that just one layer of a compound film can react in a cycle, and mixes freely. It also assumes that H and a co-reactant's own species don't crowd the precursor's, though in DFT's layers they do. Many windows rest on that, so a note gives rev-vdW-DF2's value with shared crowding where it differs. Each cycle has its own list of steps, whose choice can change a carbon-bearing precursor's growth hundreds of times, and decide whether there is any. A full layer can jam, since a step's products need their whole size in it, which can give a false lack of growth. Growth can be very sensitive to those sizes: making one residue 7% smaller cut one cycle's a hundredfold, and giving fragments that differ only in H their own sizes, in place of one, moved some onsets by over 200 K, in several functionals alike. Growth counts as the film's where it's near its composition, the precursor doesn't go on depositing with its residues, and no one foreign solid stays favoured, with over one atom a nm² of its foreign elements on the face, through all the doses (in unlimited growth, the precursor's) of the last cycle, or of most of the last ones where they swing. One usually is after some dose, so a real film may be impure. Growth doesn't count as self-limited where a longer dose of the precursor, or of a co-reactant with Al or Zn, was found to raise the deposit steeply, to several layers. All four functionals put every checked deposition from a halide, a carbonyl or RuO4 too far uphill, by about half of its enthalpy's mean size, so a lack of growth, or etching, may be false even where they agree. This model missed our pass mark against published processes (70% of each outcome right, and temperatures within 50 K, better than guessing their median and 75% in order). So did an earlier version, whose cases guided its changes. It ran at its own doses, on flat faces, and is fitted to no case, but wasn't built blind to any. Growth counted, self-limited or not, at any temperature that the paper tried, unless one foreign solid stayed favoured. The figures are rev-vdW-DF2's. Its new cases are too few for a pass. Of 6 processes that grew the metal, it grew it in 3, but all of those are just old cases with one more dose. In 6 that grew an oxide or a nitride, it grew no metal, but nothing else either. For 7 precursors, its temperatures of decomposition were a mean 219 K from the published ones (42% of the absolute temperature; +162 K with its sign), or 120 K (23%; +40 K) if their carbon can become graphite, against 85 K for guessing their median. Many of the published ones are only upper bounds, and one is disputed. On the old cases, which are no test of the changes, it grew the metal in 19 of the 24 that did (RPBE in 4, and rev-vdW-DF2 in 2 if every adsorbate crowds every other), and wrongly in 3 of the 11 that didn't. It was off by 78 K (16%; +58 K) in 18 lowest reported temperatures of growth, against 47 K for guessing, and by 267 K (50%; +255 K) in 8 of decomposition, or 126 K (24%; +37 K) with graphite, against 86 K. Temperatures outside 50 to 650 °C count as those ends, and without graphite 9 of the 15 precursors didn't decompose below 650 °C. Most of the processes that grew the metal burn the ligands of Ru, Rh or Ir, and none confirms the model's growth from a chloride, or of a silicide or an aluminide. The model also missed our pass mark on published processes for Co, Cu, Ni, Pt, W and four nitrides, with no silicide or aluminide among them. They were listed beforehand, but the model was then changed after runs on closely related cycles, and a few weren't calculated. In rev-vdW-DF2 it grew the metal in 13 of 15 that did (7 if every adsorbate crowds every other, and 4 in RPBE), though two of those were only a Cu precursor's own decomposition. The count stayed at 13 until more of nitrogen's steps were added, which made it 14, but that came after these results had been seen, so the gain is no test. It grew the metal in just 2 of 12 more that had been set aside as poorer tests. It grew a conducting nitride in 2 of 10 that did, and only from 450 °C. Of 28 that gave an oxide, another nitride or nothing, it wrongly grew the conductor in 11 (4 with that crowding), and nothing in 14. With O₂ or O₃ as the only co-reactant, all 12 processes of Co, Cu, Ni and W really gave oxides, but it gave the metal in 7. It was off by a mean 122 K (23% of the absolute temperature; +89 K with its sign) in 11 lowest reported temperatures of growth, most of all on the nitrides, against 79 K for guessing their median. In 11 temperatures of decomposition, many only bounds and none on Cu or Ni, it was off by 264 K (51%; +264 K), or 135 K (26%; +84 K) with graphite, against 66 K. Those figures count as 650 °C the 2 that didn't grow below that, and the 7 that didn't decompose (1 with graphite)."], "members": [{"member": "Ir(100)", "note": "With shared crowding, 25 K. The precursor's own deposition leaves 0 K of rev-vdW-DF2's window if its carbon can also become graphite with no barrier. At 375 °C rev-vdW-DF2 favours solid C after Ir(CH2CHCH2)3, by 1.09 eV an atom. The model keeps such atoms on top, for another dose to remove, so a real film may be less pure, or that solid. The precursor's carbon has no sink in the model's main runs, so any that stays shuts the face, and limits the growth by assumption. A lack of deposition by the precursor alone, or a window's upper end, is therefore no sign that it's stable. In the other limit, if its carbon can also become graphite with no barrier, which may be too easy, the precursor alone first goes on depositing at 150 °C in rev-vdW-DF2. Near or below the simulated amounts of C*, DFT's layers rebuild the face or react, so their saturation is unsure, and a real face may go on reacting.", "r²SCAN+rVV10": 50.0, "RPBE": 0.0}, {"member": "Ir(111)", "note": "With shared crowding, 50 K. The precursor's own deposition leaves 0 K of rev-vdW-DF2's window if its carbon can also become graphite with no barrier. At 375 °C rev-vdW-DF2 favours solid C after Ir(CH2CHCH2)3, by 1.14 eV an atom. The model keeps such atoms on top, for another dose to remove, so a real film may be less pure, or that solid. As the precursor lands, a ligand already lets go of much of its hold on the metal, so its binding includes that, and its first barriers aren't those of the whole molecule. Whether a search finds such a form is partly chance, and can make similar precursors' binding differ by over 2 eV. The precursor's carbon has no sink in the model's main runs, so any that stays shuts the face, and limits the growth by assumption. A lack of deposition by the precursor alone, or a window's upper end, is therefore no sign that it's stable. In the other limit, if its carbon can also become graphite with no barrier, which may be too easy, the precursor alone first goes on depositing at 200 °C in rev-vdW-DF2. Near or below the simulated amounts of NH*, DFT's layers rebuild the face or react, so their saturation is unsure, and a real face may go on reacting.", "r²SCAN+rVV10": 0.0, "optB88-vdW": 75.0, "RPBE": 0.0}, {"member": "Ir(211)", "note": "In the model all sites are alike, and each fragment and top has the best place that was found, so on this face every site can act as the step's edge, and the terraces have no paths of their own. As the precursor lands, a ligand already lets go of much of its hold on the metal, so its binding includes that, and its first barriers aren't those of the whole molecule. Whether a search finds such a form is partly chance, and can make similar precursors' binding differ by over 2 eV. The precursor's carbon has no sink in the model's main runs, so any that stays shuts the face, and limits the growth by assumption. A lack of deposition by the precursor alone, or a window's upper end, is therefore no sign that it's stable. In the other limit, if its carbon can also become graphite with no barrier, which may be too easy, the precursor alone first goes on depositing at 50 °C in rev-vdW-DF2. Only thresholds tell the two apart, so it may still rise in step with the dose. ", "rev-vdW-DF2": 0.0, "r²SCAN+rVV10": 0.0, "optB88-vdW": 0.0, "RPBE": 25.0}]}]}